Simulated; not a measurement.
{"formula": "Ra2Mn2OSe2F2", "space_group": "I4/mmm", "property": "effective masses", "method": {"name": "r²SCAN without spin–orbit coupling or phonons, as the bare bands' conductivity masses, averaged over each edge's carriers at 300 K", "program": "The DFT code and BoltzTraP2 26.3.1", "known_error": "We have no test on magnets, whose masses depend strongly on the functional."}, "notes": ["A carrier's mass is the harmonic mean over directions.", "The distance to the next band is the least at one k-point, among the states within 0.1 eV of the edge.", "The moments are held in their order, which a real crystal may have lost at 300 K. Another order, even of nearly the same energy, can halve or double a heavy mass.", "Values are capped at 50 mₑ. A heavier mass is only rough, and the interpolation's noise can make it far too light.", "Coordinates of k are in the reciprocal axes of the conventional cell.", "The remaining notes are on the crystal's structure and ground state.", "Nearly all the compounds of Ra from which the hull is built are copies of like elements' compounds, so a missing competing phase is likelier than usual.", "r²SCAN can choose the wrong magnetic order, or give one to a crystal that really has none."], "caution": "Some of these results are doubtful; see the notes after them.", "values": {"electron_mass_mₑ": 0.83, "electron_masses_by_direction_mₑ": {"in the ab plane": 0.63, "along c": 2.1}, "electron_density_of_states_mass_mₑ": 0.94, "effective_density_of_conduction_states_at_300_K_per_cm3": 2.3e+19, "conduction_bottom_at": "zone-boundary point k = (0, 0, 1)", "distance_to_the_next_conduction_band_of_its_spin_eV": 0.77, "hole_mass_mₑ": 1.9, "hole_masses_by_direction_mₑ": {"in the ab plane": 1.3, "along c": "over 50"}, "hole_density_of_states_mass_mₑ": 3.7, "effective_density_of_valence_states_at_300_K_per_cm3": 1.8e+20, "valence_top_at": "zone-boundary point k = (0.5, 0.5, 0.5)", "distance_to_the_next_valence_band_of_its_spin_eV": 1.03}, "structure": {"cell": {"a": 4.289, "c": 20.524}, "sites": [["Ra", "4e", 0, 0, 0.1695], ["Mn", "4c", 0, 0.5, 0], ["O", "2a", 0, 0, 0], ["Se", "4e", 0, 0, 0.411], ["F", "4d", 0, 0.5, 0.25]], "relaxed_in": "r²SCAN", "starting_structure": "a guess, made by putting other elements into another crystal's structure, with its cell estimated from like compounds, by learned potentials and a fit to DFT's volumes"}, "ground_state": {"method": "r²SCAN", "program": "dft", "energy_above_hull_meV_per_atom": 1, "magnetic_order": "antiferromagnetic"}, "notes_on_the_results": {"notes": ["Holes, whose edge lies at the zone-boundary point k = (0.5, 0.5, 0.5): 1.26 mₑ in the ab plane and 5500 along c, with a harmonic mean of 1.89. Their density-of-states mass, with all bands and valleys, is 3.72 mₑ. At the edge's own wavevector, the next band of its spin lies 1.39 eV lower. Among the states within 0.1 eV of the edge, that vertical distance falls to about 1.03 eV.", "The gap of these bands, 1.46 eV, is well under HSE06's, 2.61, so their edges may be other states than the real ones, or have other shapes.", "The remaining notes are on the crystal's structure and ground state.", "Without a U, the gap in r²SCAN of a compound with moments on an open d shell can be several times too narrow."]}, "run_times": {"this_property": ["r²SCAN single point with band energies, 6 runs (9 atoms, 243 k-points, spin-polarised): from 36 s (bands at 67 k-points) to 60 s (bands at 320 k-points) on 16 vCPUs (Intel Xeon), summing to 5.2 min.", "r²SCAN single point with band energies (9 atoms, 243 k-points, bands at 1 k-point, spin-polarised): 72 s on 4 vCPUs (Intel Xeon).", "BoltzTraP2, band interpolation and Boltzmann transport (9 atoms, 4 bands, 605 irreducible k-points): 22 s on 4 vCPUs (Intel Xeon).", "Together these used 89 vCPU-minutes."]}}